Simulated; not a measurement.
{"film": "amorphous In–Ga–Zn oxide (In:Ga:Zn = 4:2:3)", "defect": "one H in an oxygen vacancy", "series": "Single H atoms in oxygen vacancies in amorphous In–Ga–Zn oxide (In:Ga:Zn = 4:2:3), from site to site", "method": "Plane-wave PAW DFT in our DFT code, at the one k-point (¼, ¼, ¼) and at the film's own fixed lattice. r²SCAN found the structures, with the middle of a smooth cutoff at 330 eV in the searches and then at 540 eV. HSE06, DD-PBE0 and HISS are single points at those structures, at 510 eV. DD-PBE0 has 1/ε∞ = 0.267 of exact exchange, by the film's calculated ε∞, and HISS is a double range-separated hybrid. An even number of electrons was relaxed without spin, and then tested for a lower magnetic state in r²SCAN, but in the hybrids only at saddles with a narrow gap. \"HSE06, relaxed\" is no single point, but has each structure converged again in HSE06. At each charge DFT relaxed starting structures about the site, and for a full shell that stayed there a learned potential proposed more. The lowest form at the site was taken, which needn't be the lowest in the cell. Where hops were searched, it then settled, step by step, into any lower minimum that it reaches with its electrons kept, either over less than 0.2 eV or, if that minimum is no hop away, by a way no higher than its lowest hop. Values are for the settled form unless they say otherwise. Only forms with the H on metal were searched, and a hydroxyl beside trapped electrons may lie lower. Further electrons count as the defect's if a metal within 4.2 Å of the H has a good share of them, so their trap may be a new bond beside it. Some starts at −1 moved metals or an O by 1 to 3 Å to make room for one, and how fast such a form arises is unknown. The learned potential followed up only the first round of those starts, and only where that gave a new or lower form. A hop moves an O or H by over 1.5 Å to another site, or changes what an H is bonded to. It keeps any trapped electrons at every minimum and saddle on its way, and in r²SCAN has a barrier back of at least 0.15 eV. Its barrier is r²SCAN's highest saddle over the start, with no zero-point energy or correction for images. Where it has several, those within 0.1 eV of that one were tested too, and some lower ones, as where its prefactor is large. Its rate adds the waiting time over any of them that lengthens the wait by a quarter or more in some method. An untested one may still be the slowest. A rate is along that one way, and counts no time in any minimum but the start. A hop's end may fall further. A single hop may be undone, so these aren't the activation energies of diffusion. Climbing-image nudged elastic bands (NEBs) ran towards the likeliest neighbouring minima. A saddle was sought at each hump, and any that converged was relaxed down both sides, until saddles, or NEBs with no hump, joined the two ends, or a few rounds had run. The lowest hops found are given, with each sort of end in turn. Rates are from harmonic transition-state theory with quantum modes and no thermal expansion, times Skodje and Truhlar's tunnelling factor for a parabolic barrier. A prefactor is one saddle's rate divided by exp(−barrier/kT), so it includes the zero-point energy, which the barrier leaves out. Every method's rate has r²SCAN's prefactor, in which any other mode within 15 cm⁻¹ of zero counts as 15. The modes are the whole cell's, at the lower cutoff. Structures and charges are r²SCAN's. In, Ga and Zn count as bonded to O within 2.65, 2.35 and 2.5 Å, and to H within 2.45, 2.2 and 2.25. A bond to O is broken or made if it passes that by 0.15 Å on both sides. Coordinates are in Å from the O, the vacant site, the H or the middle of two H.", "film's_making": "The film is modelled by 6 cubic, periodic and stoichiometric cells of 168 atoms, with no surface and no hydrogen of their own. A learned potential cooled each from a melt, at 10 K/ps from 1,900 to 700 K, at no pressure. 2 more of this film's cells were dropped for beginning to crystallise. r²SCAN relaxed the cells to zero pressure, though a cube keeps a shear stress of about 1 GPa, and aged them: it put a vacancy (neutral, and +2) or a proton at each O, or a hydride beside each metal atom, relaxed, undid that and relaxed again, and kept any form that was over 0.04 eV lower with no O–O or metal–metal bond. A wider search can still find lower ones. A sputtered or ALD film isn't made so, and its structure may differ.", "known_errors": "At 34 sites r²SCAN's search was repeated with twice the effort and another seed. Of their 50 lowest barriers, 37 stayed within 0.05 eV. The rest moved by a median of 24%, and three several-fold, mostly as the defect began in another form. At the full cutoff and with opposite finite differences, 12 hops' r²SCAN prefactors moved by 0.08 of a decade (root mean square; 20%), but the harmonic approximation itself wasn't tested. Converged again in cells eight times as large, in r²SCAN at the lower cutoff, 61 barriers moved by 0.10 eV (root mean square; 12% of their mean), and most where the defect rearranges the film widely. Nine more had saddles whose filled level lay over r²SCAN's conduction edge or within 0.3 eV of it, and at least four of those ionised. Even with their electrons kept at the defect, the nine fell by 25% on average (17% in HSE06 at those structures), and two by over 75%. At the same structures, 31 r²SCAN barriers differed in VASP by 0.05 eV (root mean square; 6%). Against the RPA at the same structures, 36 barriers of defects with H were on average 12% lower in r²SCAN, and 7 to 8% in HSE06 and DD-PBE0, while HISS's scattered by 12%. For 24 of bare vacancies, the root mean square difference was 5% in HSE06 and DD-PBE0, 10% in r²SCAN and 14% in HISS.", "lab_check": "We found no measured barrier or rate that is known to be this defect's, so these values are unchecked. Models of films' anneals and transistors' drift that were built on like calculations have missed their tests against measurements.", "cell": {"atoms": "In32 Ga16 Zn24 O96", "side_Å": 13.0, "film's_density_g/cm³": 6.04}, "site": "cell 3, site 76 (In3), an O that was chosen at random, apart from its cell's others, but its defect then led to a lower form of the cell, in which it needn't be a typical one", "charges": [{"charge": "+1", "start": {"vacant_O_site_in_the_perfect_film": {"its_metals_(and_how_many_O_each_has)": "In at 2.10 Å (5 O), In at 2.11 Å (6 O), In at 2.18 Å (5 O)", "Bader_charge_e": -1.28, "electron's_potential_energy_over_the_mean_at_O_eV": 0.37}, "hydrogen_is": "H on metal", "hydrogen": [{"nearest_O_Å": 2.542, "its_metals": "In at 1.99 Å (5 O), In at 2.08 Å (4 O)", "Bader_charge_e": -0.49}]}, "search": "36 relaxations at neighbouring places, 14 NEBs and 20 saddles", "ionising": "It can give electrons to the conduction band, as it becomes a hydroxyl. In r²SCAN the lowest such way found has its top 1.04 eV over the start. That is only an upper bound, and has no rate, since the band lies well over its true edge at this k-point. That way is lower than any hop that was found at this charge, so in r²SCAN it would probably ionise first.", "hops": [{"hop": "H moves among the metals", "saddles_on_the_way": 1, "H_moves_Å": [3.64], "film's_change": {"furthest_move": "O by 1.39 Å", "move_over_0.5_Å": "6 O", "bonds_broken": "4 In–O", "bonds_made": "2 In–O and 1 Zn–O"}, "saddle": {"its_unstable_mode_moves_most": "H", "hydrogen": [{"nearest_O_Å": 2.318, "its_metals": "In at 1.82 Å (4 O), In at 2.23 Å (4 O)", "Bader_charge_e": -0.42}], "atoms_within_3.5_Å_of_the_moving_H_xyz": "H 0.00 0.00 0.00; In 0.52 0.00 1.75; In -0.32 2.11 -0.62; O 0.57 -2.12 -0.75; O -0.39 1.90 1.44; In 0.64 -0.68 -2.30; O -0.48 1.02 -2.34; Ga -1.14 -2.64 -0.13; O 2.48 -0.06 -1.51; O 2.33 -1.04 1.63; O -2.16 -2.19 1.45; In 2.89 -1.84 -0.23", "imaginary_wavenumber_cm⁻¹": 138}, "end": {"hydrogen_is": "H on metal", "hydrogen": [{"nearest_O_Å": 2.402, "its_metals": "Ga at 1.82 Å (4 O), In at 1.86 Å (4 O)", "Bader_charge_e": -0.43}]}, "end_over_the_start_eV": {"r²SCAN": 1.16, "HSE06": 1.22, "DD-PBE0": 1.23, "HISS": 1.33}, "barrier's_range_across_methods": {"eV": 0.08, "percent_of_their_mean": 5}, "zero-point_change_eV": -0.01, "rates": {"100 °C": {"prefactor_THz": 38.0, "log10_of_the_rate_per_second": {"r²SCAN": -6.7, "HSE06": -6.4, "DD-PBE0": -6.5, "HISS": -7.4, "HSE06, relaxed": -6.3}, "range_in_decades": 1.1, "H's_rate_over_D's": 1.0}, "250 °C": {"prefactor_THz": 42.0, "log10_of_the_rate_per_second": {"r²SCAN": -0.9, "HSE06": -0.6, "DD-PBE0": -0.7, "HISS": -1.3, "HSE06, relaxed": -0.5}, "range_in_decades": 0.8, "H's_rate_over_D's": 1.0}, "400 °C": {"prefactor_THz": 44.0, "log10_of_the_rate_per_second": {"r²SCAN": 2.4, "HSE06": 2.6, "DD-PBE0": 2.5, "HISS": 2.0, "HSE06, relaxed": 2.6}, "range_in_decades": 0.6, "H's_rate_over_D's": 1.0}}, "notes": ["At the end, relaxing in HSE06 led to another structure, with a move of 1.0 Å, so that has no value."]}]}], "note_on_the_runs": "A run of rough relaxations has up to four, with the time of all and the steps of the longest.", "run_times": ["rough r²SCAN relaxations of a search, in our DFT code, 34 runs (168 atoms): 269 to 637 s each on 8 vCPUs (AMD EPYC, Intel Xeon).", "rough r²SCAN bands, with their saddles and descents, in our DFT code, 50 runs (168 atoms): 138 to 2,657 s each on 8 vCPUs (AMD EPYC, Intel Xeon).", "r²SCAN saddle search and single point, in our DFT code, 2 runs (168 atoms): 268 to 331 s each on 8 vCPUs (AMD EPYC).", "single points in HSE06, DD-PBE0, HISS, with the search for lower states, in our DFT code, 2 runs (168 atoms): 37 to 41 s each on one H200.", "HSE06 saddle search and single point, in our DFT code (168 atoms): 35 s on one H200.", "r²SCAN relaxation and single point, in our DFT code (168 atoms): 239 s on 8 vCPUs (AMD EPYC).", "HSE06 relaxation and single point, in our DFT code (168 atoms): 26 s on one H200.", "the whole cell's rough r²SCAN force constants, by finite differences, in our DFT code, 2 runs (168 atoms): 177 to 187 s each on one H200."]}